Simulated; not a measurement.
{"material": "amorphous Si₃₈Sc₂₇Ta₂₇Al₈ oxynitride with 23% N", "family": "silicate, aluminate and oxynitride glasses", "design": {"Al": 8, "Mg": 0, "Sr": 0, "La": 0, "Y": 0, "Sc": 27, "Ta": 27, "Ti": 0, "nitrogen": 23}, "nominal_atomic_percent": {"Si": 13.78, "Sc": 9.79, "Ta": 9.79, "Al": 2.9, "O": 49.08, "N": 14.66}, "method": "One small cell of this glass, which a learned potential quenched from the melt. r²SCAN in the DFT code relaxed the atoms without spin, in a cell whose volume the potential had set, and HSE06 was run on the result. A gap lies between a cell's highest filled and lowest empty levels at Γ, so tail and defect states count. The formation energy is from the elements' crystals and O₂ and N₂ molecules, with no correction. The quench is many orders of magnitude faster than any real melt's, and the glass has no hydrogen or pores, so a deposited film may be denser or lighter. This composition may crystallise, unmix or lose nitrogen when it is really melted.", "check_against_measurements": "None of these values has been checked against measurements.", "atoms_in_the_cell": {"Al": 2, "N": 12, "O": 39, "Sc": 8, "Si": 11, "Ta": 8}, "shows_crystalline_order": false, "formation_energy_ev_per_atom": -2.644, "r2scan_gap_ev": 3.072, "hse06_gap_ev": 3.95, "relaxation": {"converged": true, "steps": 8, "energy_change_ev": -0.276, "largest_force_left_ev_per_angstrom": 0.036}, "structure_from_the_learned_potential": {"cubic_cell_side_angstrom": 10.198, "positions_angstrom": {"Al": [[7.921, 1.79, 9.36], [7.323, 6.857, 1.651]], "N": [[0.573, 2.47, 7.261], [0.526, 4.999, 3.226], [6.525, 5.773, 0.364], [8.071, 8.42, 7.623], [1.179, 7.147, 0.587], [3.373, 9.175, 6.205], [5.724, 7.138, 5.774], [4.811, 2.747, 5.067], [10.188, 2.314, 4.554], [2.617, 9.337, 2.025], [2.557, 9.586, 9.26], [8.892, 9.985, 5.506]], "O": [[5.77, 3.763, 7.422], [1.322, 2.676, 1.808], [5.519, 5.153, 4.078], [1.191, 9.993, 4.431], [6.463, 1.324, 3.332], [2.69, 7.064, 8.317], [5.861, 0.216, 5.682], [6.807, 3.177, 9.789], [1.568, 7.125, 3.852], [5.215, 6.355, 8.229], [9.366, 2.728, 9.656], [8.509, 6.608, 5.843], [4.618, 3.285, 2.384], [0.856, 4.724, 5.76], [2.775, 6.297, 5.857], [2.959, 4.568, 3.986], [5.015, 8.356, 0.341], [0.206, 6.952, 7.863], [1.872, 2.11, 9.424], [4.164, 1.393, 7.306], [8.893, 6.013, 1.473], [10.105, 9.475, 0.058], [6.794, 7.283, 3.299], [9.428, 0.691, 2.819], [8.023, 5.692, 8.21], [8.107, 0.846, 7.976], [3.219, 3.872, 7.185], [8.555, 3.821, 6.08], [0.34, 9.717, 7.727], [4.014, 0.405, 3.911], [8.37, 3.387, 1.902], [7.598, 8.352, 0.734], [9.415, 8.296, 2.655], [4.525, 1.263, 0.688], [3.905, 4.286, 10.053], [7.636, 0.855, 0.643], [0.73, 4.573, 9.11], [4.137, 7.598, 3.659], [5.24, 9.048, 7.909]], "Sc": [[7.107, 5.061, 6.307], [1.824, 5.302, 7.574], [1.941, 0.815, 7.773], [7.524, 8.369, 5.38], [6.412, 7.852, 9.176], [3.088, 2.75, 0.845], [6.344, 2.262, 1.637], [8.451, 4.621, 0.054]], "Si": [[9.94, 0.575, 4.422], [4.419, 3.933, 3.857], [5.445, 6.812, 4.136], [0.59, 2.976, 8.867], [8.957, 9.883, 7.232], [1.723, 5.534, 4.505], [4.458, 2.987, 6.741], [10.086, 3.299, 5.956], [5.32, 1.196, 4.431], [8.843, 6.921, 7.438], [4.689, 10.079, 6.797]], "Ta": [[5.505, 4.763, 9.312], [3.749, 9.677, 0.548], [8.874, 9.683, 1.359], [4.0, 7.403, 6.86], [10.07, 3.215, 2.788], [0.346, 6.785, 2.226], [2.806, 9.09, 3.865], [1.174, 8.209, 9.198]]}}, "structure_relaxed_by_dft": {"cubic_cell_side_angstrom": 10.198, "positions_angstrom": {"Al": [[7.916, 1.807, 9.332], [7.339, 6.858, 1.662]], "N": [[0.599, 2.454, 7.265], [0.45, 4.992, 3.244], [6.541, 5.761, 0.401], [8.062, 8.393, 7.625], [1.194, 7.158, 0.587], [3.432, 9.154, 6.196], [5.75, 7.096, 5.782], [4.773, 2.761, 5.049], [0.003, 2.293, 4.548], [2.576, 9.35, 2.042], [2.56, 9.581, 9.241], [8.896, 9.948, 5.51]], "O": [[5.772, 3.806, 7.372], [1.326, 2.697, 1.8], [5.493, 5.162, 4.018], [1.191, 9.995, 4.466], [6.435, 1.319, 3.315], [2.668, 7.074, 8.298], [5.855, 0.275, 5.699], [6.812, 3.193, 9.746], [1.562, 7.099, 3.831], [5.186, 6.425, 8.287], [9.362, 2.743, 9.629], [8.561, 6.56, 5.854], [4.62, 3.279, 2.372], [0.862, 4.725, 5.775], [2.778, 6.3, 5.833], [2.932, 4.568, 3.954], [5.013, 8.406, 0.427], [0.18, 6.901, 7.917], [1.864, 2.072, 9.443], [4.149, 1.425, 7.309], [8.913, 6.019, 1.45], [10.087, 9.544, 0.075], [6.808, 7.279, 3.316], [9.411, 0.657, 2.824], [7.987, 5.651, 8.184], [8.134, 0.845, 7.964], [3.223, 3.913, 7.19], [8.579, 3.768, 6.074], [0.337, 9.669, 7.749], [3.999, 0.399, 3.917], [8.365, 3.383, 1.893], [7.605, 8.342, 0.729], [9.412, 8.294, 2.642], [4.463, 1.258, 0.709], [3.992, 4.251, 10.017], [7.599, 0.877, 0.62], [0.788, 4.545, 9.144], [4.158, 7.626, 3.648], [5.257, 9.131, 7.969]], "Sc": [[7.162, 5.012, 6.279], [1.817, 5.316, 7.598], [1.913, 0.795, 7.772], [7.58, 8.289, 5.367], [6.354, 7.923, 9.202], [3.084, 2.778, 0.851], [6.376, 2.283, 1.644], [8.462, 4.594, 0.084]], "Si": [[9.934, 0.552, 4.416], [4.404, 3.942, 3.834], [5.444, 6.816, 4.135], [0.605, 2.965, 8.876], [8.949, 9.854, 7.232], [1.705, 5.52, 4.495], [4.448, 3.018, 6.735], [10.121, 3.27, 5.955], [5.296, 1.203, 4.432], [8.832, 6.889, 7.458], [4.709, 10.107, 6.818]], "Ta": [[5.555, 4.81, 9.292], [3.715, 9.69, 0.568], [8.841, 9.708, 1.338], [3.996, 7.4, 6.807], [10.076, 3.215, 2.801], [0.336, 6.823, 2.225], [2.788, 9.088, 3.853], [1.213, 8.19, 9.187]]}}, "run_times": ["a learned potential's quench at 7 K/ps in LAMMPS, 4 melts to a run, 4 runs (400 to 403 atoms): 3,195 to 3,935 s each on 4 vCPUs (AMD EPYC).", "a learned potential's quench of 6 small cells in LAMMPS (80 atoms): 188 s on 4 vCPUs (AMD EPYC).", "r²SCAN relaxation, 6 runs (77 to 80 atoms): 20 to 128 s each on 16 vCPUs (AMD EPYC, Intel Xeon).", "r²SCAN single point, 6 runs (77 to 80 atoms): 9 to 13 s each on 16 vCPUs (AMD EPYC, Intel Xeon).", "HSE06 single point, 6 runs (77 to 80 atoms): 15 to 26 s each on 16 vCPUs (AMD EPYC, Intel Xeon)."]}